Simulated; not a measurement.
{"material": "R-3m RbDyO₂(10-14) on R-3m Bi₂Te₃(0001)", "family": "junctions of semiconductors and insulators", "design": {"substrate": "Bi2Te3", "film": "RbDyO2", "fit": 1}, "method": "One abrupt interface between two stoichiometric slabs in vacuum, at 0 K, with the film strained to the substrate. Indices are on the axes of each space group's standard setting. Each crystal was relaxed beforehand in r²SCAN+rVV10 in VASP. The learned potential PET-MAD ranked its faces and endings, and with D3 chose the arrangement, and but for magnetic metals and some other magnets set the film's thinning and inner displacements and each slab's far face, which DFT holds as they are. r²SCAN+rVV10 in our DFT code (PAW, 480 eV, dipole correction) relaxed up to 6 Å on each side of the interface, and the same atoms of each slab alone, for up to three pairs of endings. The values are those of the pair with the highest work of separation less the cost of its two cuts, which is the potential's less what the bare slabs gain in DFT. Band edges are those of the unstrained bulk crystals in HSE06, plus any spin–orbit shift, lined up by the atoms' potentials in each slab's middle, and followed to the interface along any field there. The spin–orbit shifts of Bi₂Te₃ are HSE06's own, on that build. They're how far the whole zone's edges move, against the mean potential, when the coupling is turned on. The spin–orbit shifts of RbDyO₂ are from r²SCAN in VASP.", "check_against_measurements": {"summary": "The valence offsets were compared with published measurements on 103 pairs, whatever face was measured, and the conduction offsets on 40, many of them derived from measured gaps. They were 0.91 and 0.93 eV off (root mean square). Half of the valence offsets were within 0.38 eV, but 19 missed by over 1 eV, and the worst by 3.9 eV. Sorted afterwards, those with a face that is said to be made neutral by a partly filled plane, or with a warning of a field, did no better than predicting no change, and those with a gap of over 6 eV were about 1.2 eV off. The work and the dipole are unchecked. About a fifth of the library was added after this comparison: most of its magnets, ordered alloys and semimetals, every crystal of over 24 atoms, and those with Pr, Nd or a noble gas.", "properties": {"valence offset": {"bar": "missed, with a mean error in a change of 0.92 eV, against a bar of 0.35 and 1.76 for predicting no change", "least_change_taken_as_resolved": "0.95 eV"}, "conduction offset": {"bar": "missed, with a mean error in a change of 0.70 eV, against a bar of 0.35 and 1.42 for predicting no change", "least_change_taken_as_resolved": "0.95 eV"}}}, "known_limit": "Where our DFT code holds a lanthanide's 4f shell in the core, it uses pslibrary's PAW files with an added f projector. That projector was set by agreement with VASP, so a repeat in VASP isn't wholly independent. Our DFT code often warns that a k-mesh, which is shifted off Γ, lacks the crystal's symmetry. For 107 bulk crystals with that warning, the HSE06 gaps were within 0.1 eV of VASP's. Its effect on the slabs is untested.", "warnings": ["The 4f electrons of Dy are held in the core, as for a trivalent atom, by pslibrary's PAW files with an added f projector that was set by agreement with VASP.", "Nothing tests how far the two crystals would react in time, or whether this interface could be grown. Other faces, endings or oxygen contents can give very different values."], "caution": "Some of these results are doubtful; see the notes after them.", "substrate": {"formula": "Bi2Te3", "space_group": "R-3m", "lattice_lengths_A": [4.393, 4.393, 31.582], "face": "(0001)", "cells_in_the_ending": 1, "outer_planes_before_relaxing": "Te, Bi at 1.7 Å", "on_the_relaxed_bare_face": "each element's outermost atom lies at a depth of 0.0 Å for Te and 1.7 Å for Bi", "hse06_gap_eV": 0.08, "r2scan_rvv10_gap_without_spin_orbit_coupling_eV": 0.72, "spin_orbit_coupling_included": true, "bare_ionisation_energy_eV": 5.3, "bare_electron_affinity_eV": 5.21}, "film": {"formula": "RbDyO2", "space_group": "R-3m", "lattice_lengths_A": [3.466, 3.466, 19.428], "face": "(10-14)", "cells_in_the_ending": 1, "outer_planes_before_relaxing": "RbDyO, O at 0.5 Å, RbDyO at 2.7 Å", "on_the_relaxed_bare_face": "each element's outermost atom lies at a depth of 0.0 Å for Rb, 0.3 Å for O and 0.6 Å for Dy", "note": "The lattice lengths are the unstrained crystal's, and the bare levels the strained film's.", "hse06_gap_eV": 5.04, "r2scan_rvv10_gap_without_spin_orbit_coupling_eV": 4.04, "spin_orbit_coupling_included": true, "bare_ionisation_energy_eV": 4.52, "bare_electron_affinity_eV": -0.52}, "fit": "4 cells of RbDyO₂(10-14) on 6 of Bi₂Te₃(0001), with [20-2-1] along [10-10], in 100.3 Å² and 218 atoms; the film is strained by −0.1% and −5.0% in the plane and +1.3% along its normal", "values": {"valence_offset_eV": -0.02, "conduction_offset_eV": 4.94, "work_of_separation_J_per_m2": 0.31, "shortest_distance_across_A": 3.5, "interface_dipole_eV": -0.8, "alignment": "between types I and II, as the two valence edges are nearly level"}, "standard_errors": {}, "definitions": {"valence_offset_eV": "The film's valence edge less the substrate's.", "conduction_offset_eV": "The film's conduction edge less the substrate's.", "work_of_separation_J_per_m2": "The energy to part the interface into two relaxed slabs, with the film still strained.", "shortest_distance_across_A": "The shortest distance between an atom of the substrate and one of the film.", "interface_dipole_eV": "How far joining raises the film's levels against the substrate's, from where a common vacuum level puts them."}, "search": ["the learned potential PET-MAD, with D3's dispersion, relaxed 32 placings, and has a work of separation of 0.48 J/m² for this one", "Bi₂Te₃ ends, before relaxing and in one cell of its face, in Te, Bi at 1.7 Å", "RbDyO₂ ends, before relaxing and in one cell of its face, in RbDyO, O at 0.5 Å, RbDyO at 2.7 Å", "the potential has no spin, and was given Y in place of Dy"], "other_endings": [], "bonding": "shortest distance across 3.50 Å (O–Te, the film's atom first); contacts within 1.17 times their covalent radii and 0.7 Å of both atoms' shortest: Rb–Te 7.0 per nm² at 3.54–4.17 Å, Dy–Te 2.0 per nm² at 3.72–3.86 Å", "structure": {"cell_A": [[0.0, 7.609, 0.0], [-13.18, 0.0, 0.0], [0.0, 0.0, 64.0]], "symbols": "Te Bi Te Bi Te Te Bi Te Bi Te Te Bi Te Bi Te Te Bi Te Bi Te Te Bi Te Bi Te Te Bi Te Bi Te Te Bi Te Bi Te Te Bi Te Bi Te Te Bi Te Bi Te Te Bi Te Bi Te Te Bi Te Bi Te Te Bi Te Bi Te Te Bi Te Bi Te Te Bi Te Bi Te Te Bi Te Bi Te Te Bi Te Bi Te Te Bi Te Bi Te Te Bi Te Bi Te O Rb Dy O O Rb Dy O O Rb Dy O O Rb Dy O O Rb Dy O O Rb Dy O O Rb Dy O O Rb Dy O O Rb Dy O O Rb Dy O O Rb Dy O O Rb Dy O O Rb Dy O O Rb Dy O O Rb Dy O O Rb Dy O O Rb Dy O O Rb Dy O O Rb Dy O O Rb Dy O O Rb Dy O O Rb Dy O O Rb Dy O O Rb Dy O O Rb Dy O O Rb Dy O O Rb Dy O O Rb Dy O O Rb Dy O O Rb Dy O O Rb Dy O O Rb Dy O", "substrate_atoms": 90, "positions_from_the_learned_potential_A": [[-8.78, 0.0, 6.63], [-6.58, 1.27, 8.34], [-8.78, 2.54, 10.4], [-8.79, 0.0, 12.44], [-6.59, 1.27, 14.16], [-8.79, 2.54, 17.17], [-6.59, 3.8, 18.89], [-6.59, 1.27, 20.93], [-8.79, 2.54, 22.97], [-6.59, 3.8, 24.68], [-6.59, 1.27, 27.7], [-8.79, 2.54, 29.42], [-8.78, 0.0, 31.53], [-6.6, 1.25, 33.55], [-8.82, 2.53, 35.32], [-10.98, 3.81, 6.63], [-8.78, 5.08, 8.34], [-10.98, 6.34, 10.4], [-10.98, 3.8, 12.44], [-8.79, 5.07, 14.16], [-10.98, 6.34, 17.17], [-8.79, 7.61, 18.89], [-8.79, 5.07, 20.93], [-10.98, 6.34, 22.97], [-8.79, 7.61, 24.68], [-8.79, 5.07, 27.7], [-10.98, 6.34, 29.42], [-10.98, 3.8, 31.45], [-8.8, 5.02, 33.5], [-11.02, 6.32, 35.14], [-4.39, 0.0, 6.63], [-2.19, 1.27, 8.34], [-4.39, 2.54, 10.4], [-4.39, 0.0, 12.44], [-2.2, 1.27, 14.16], [-4.39, 2.54, 17.17], [-2.2, 3.8, 18.89], [-2.2, 1.27, 20.93], [-4.39, 2.54, 22.97], [-2.2, 3.8, 24.68], [-2.2, 1.27, 27.7], [-4.39, 2.54, 29.42], [-4.41, 7.61, 31.53], [-2.21, 1.27, 33.53], [-4.37, 2.53, 35.31], [-6.58, 3.81, 6.63], [-4.39, 5.08, 8.34], [-6.59, 6.34, 10.4], [-6.59, 3.8, 12.44], [-4.39, 5.07, 14.16], [-6.59, 6.34, 17.17], [-4.39, 7.61, 18.89], [-4.39, 5.07, 20.93], [-6.59, 6.34, 22.97], [-4.39, 7.61, 24.68], [-4.39, 5.07, 27.7], [-6.59, 6.34, 29.42], [-6.59, 3.8, 31.48], [-4.4, 5.01, 33.49], [-6.59, 6.3, 35.16], [-13.17, 0.0, 6.63], [-10.98, 1.27, 8.34], [-13.18, 2.54, 10.4], [-13.18, 0.0, 12.44], [-10.98, 1.27, 14.16], [-13.18, 2.54, 17.17], [-10.98, 3.8, 18.89], [-10.98, 1.27, 20.93], [-13.18, 2.54, 22.97], [-10.98, 3.8, 24.68], [-10.98, 1.27, 27.7], [-0.0, 2.54, 29.42], [-13.18, 0.02, 31.49], [-10.99, 1.28, 33.54], [-0.01, 2.56, 35.27], [-2.19, 3.81, 6.63], [-13.17, 5.08, 8.34], [-2.19, 6.34, 10.4], [-2.2, 3.8, 12.44], [-0.0, 5.07, 14.16], [-2.2, 6.34, 17.17], [-0.0, 7.61, 18.89], [-0.0, 5.07, 20.93], [-2.2, 6.34, 22.97], [-0.0, 7.61, 24.68], [-13.18, 5.07, 27.7], [-2.2, 6.34, 29.42], [-2.21, 3.8, 31.45], [-0.01, 5.04, 33.43], [-2.18, 6.32, 35.14], [-3.35, 6.24, 57.04], [-1.7, 3.92, 57.37], [-1.7, 0.06, 56.76], [-3.35, 1.65, 56.65], [-1.7, 0.23, 54.57], [-3.35, 5.49, 54.35], [-3.35, 1.79, 54.35], [-1.7, 3.27, 54.04], [-3.35, 1.79, 52.0], [-1.7, 7.12, 51.73], [-1.7, 3.32, 51.73], [-3.35, 4.84, 51.46], [-1.7, 3.37, 49.41], [-3.35, 1.09, 49.14], [-3.35, 4.89, 49.14], [-1.7, 6.42, 48.88], [-3.35, 4.95, 46.82], [-1.7, 2.67, 46.55], [-1.7, 6.47, 46.55], [-3.35, 0.39, 46.29], [-1.7, 6.52, 44.23], [-3.35, 4.24, 43.97], [-3.35, 0.44, 43.97], [-1.7, 1.97, 43.7], [-3.35, 0.47, 41.69], [-1.69, 5.86, 41.26], [-1.7, 1.95, 41.32], [-3.34, 3.51, 41.1], [-1.71, 2.04, 39.06], [-0.05, 7.39, 38.11], [-0.05, 3.6, 38.83], [-1.69, 5.04, 38.63], [-6.65, 6.24, 57.04], [-4.99, 3.92, 57.37], [-5.0, 0.06, 56.76], [-6.65, 1.65, 56.65], [-5.0, 0.23, 54.57], [-6.64, 5.49, 54.35], [-6.64, 1.79, 54.35], [-5.0, 3.27, 54.04], [-6.64, 1.79, 52.0], [-5.0, 7.12, 51.73], [-5.0, 3.32, 51.73], [-6.64, 4.84, 51.46], [-5.0, 3.37, 49.41], [-6.64, 1.09, 49.14], [-6.64, 4.89, 49.14], [-5.0, 6.42, 48.88], [-6.64, 4.95, 46.82], [-5.0, 2.67, 46.55], [-5.0, 6.47, 46.55], [-6.64, 0.39, 46.29], [-5.0, 6.52, 44.23], [-6.64, 4.24, 43.97], [-6.64, 0.44, 43.97], [-5.0, 1.97, 43.7], [-6.64, 0.47, 41.69], [-4.98, 5.84, 41.32], [-4.99, 1.97, 41.34], [-6.64, 3.52, 41.14], [-5.01, 2.07, 39.1], [-3.38, 7.44, 38.3], [-3.35, 3.63, 38.86], [-4.99, 5.07, 38.7], [-9.94, 6.24, 57.04], [-8.29, 3.92, 57.37], [-8.29, 0.06, 56.76], [-9.94, 1.65, 56.65], [-8.29, 0.23, 54.57], [-9.94, 5.49, 54.35], [-9.94, 1.79, 54.35], [-8.29, 3.27, 54.04], [-9.94, 1.79, 52.0], [-8.29, 7.12, 51.73], [-8.29, 3.32, 51.73], [-9.94, 4.84, 51.46], [-8.29, 3.37, 49.41], [-9.94, 1.09, 49.14], [-9.94, 4.89, 49.14], [-8.29, 6.42, 48.88], [-9.94, 4.95, 46.82], [-8.29, 2.67, 46.55], [-8.29, 6.47, 46.55], [-9.94, 0.39, 46.29], [-8.29, 6.52, 44.23], [-9.94, 4.24, 43.97], [-9.94, 0.44, 43.97], [-8.29, 1.97, 43.7], [-9.93, 0.47, 41.69], [-8.3, 5.85, 41.34], [-8.3, 1.97, 41.35], [-9.95, 3.51, 41.11], [-8.28, 2.07, 39.1], [-6.64, 7.44, 38.5], [-6.65, 3.65, 38.9], [-8.3, 5.07, 38.71], [-0.06, 6.24, 57.04], [-11.58, 3.92, 57.37], [-11.59, 0.06, 56.76], [-0.06, 1.65, 56.65], [-11.59, 0.23, 54.57], [-0.05, 5.49, 54.35], [-0.05, 1.79, 54.35], [-11.59, 3.27, 54.04], [-0.05, 1.79, 52.0], [-11.59, 7.12, 51.73], [-11.59, 3.32, 51.73], [-0.05, 4.84, 51.46], [-11.59, 3.37, 49.41], [-0.05, 1.09, 49.14], [-0.05, 4.89, 49.14], [-11.59, 6.42, 48.88], [-0.05, 4.95, 46.82], [-11.59, 2.67, 46.55], [-11.59, 6.47, 46.55], [-0.05, 0.39, 46.29], [-11.59, 6.52, 44.23], [-0.05, 4.24, 43.97], [-0.05, 0.44, 43.97], [-11.59, 1.97, 43.7], [-0.06, 0.47, 41.7], [-11.59, 5.86, 41.24], [-11.59, 1.95, 41.32], [-0.05, 3.5, 41.08], [-11.57, 2.04, 39.07], [-9.9, 7.43, 38.32], [-9.94, 3.63, 38.86], [-11.59, 5.04, 38.63]], "relaxed_positions_A": [[-8.78, 0.0, 6.63], [-6.58, 1.27, 8.34], [-8.78, 2.54, 10.4], [-8.79, 0.0, 12.44], [-6.59, 1.27, 14.16], [-8.79, 2.54, 17.17], [-6.59, 3.8, 18.89], [-6.59, 1.27, 20.93], [-8.79, 2.54, 22.97], [-6.59, 3.8, 24.68], [-6.59, 1.27, 27.7], [-8.79, 2.54, 29.42], [-8.78, -0.01, 31.49], [-6.59, 1.2, 33.56], [-8.79, 2.5, 35.29], [-10.98, 3.81, 6.63], [-8.78, 5.08, 8.34], [-10.98, 6.34, 10.4], [-10.98, 3.8, 12.44], [-8.79, 5.07, 14.16], [-10.98, 6.34, 17.17], [-8.79, 7.61, 18.89], [-8.79, 5.07, 20.93], [-10.98, 6.34, 22.97], [-8.79, 7.61, 24.68], [-8.79, 5.07, 27.7], [-10.98, 6.34, 29.42], [-10.98, 3.78, 31.46], [-8.8, 5.01, 33.5], [-11.0, 6.24, 35.22], [-4.39, 0.0, 6.63], [-2.19, 1.27, 8.34], [-4.39, 2.54, 10.4], [-4.39, 0.0, 12.44], [-2.2, 1.27, 14.16], [-4.39, 2.54, 17.17], [-2.2, 3.8, 18.89], [-2.2, 1.27, 20.93], [-4.39, 2.54, 22.97], [-2.2, 3.8, 24.68], [-2.2, 1.27, 27.7], [-4.39, 2.54, 29.42], [-4.4, 7.6, 31.49], [-2.21, 1.2, 33.56], [-4.39, 2.5, 35.28], [-6.58, 3.81, 6.63], [-4.39, 5.08, 8.34], [-6.59, 6.34, 10.4], [-6.59, 3.8, 12.44], [-4.39, 5.07, 14.16], [-6.59, 6.34, 17.17], [-4.39, 7.61, 18.89], [-4.39, 5.07, 20.93], [-6.59, 6.34, 22.97], [-4.39, 7.61, 24.68], [-4.39, 5.07, 27.7], [-6.59, 6.34, 29.42], [-6.59, 3.78, 31.48], [-4.38, 5.01, 33.49], [-6.59, 6.23, 35.2], [-13.17, 0.0, 6.63], [-10.98, 1.27, 8.34], [-13.18, 2.54, 10.4], [-13.18, 0.0, 12.44], [-10.98, 1.27, 14.16], [-13.18, 2.54, 17.17], [-10.98, 3.8, 18.89], [-10.98, 1.27, 20.93], [-13.18, 2.54, 22.97], [-10.98, 3.8, 24.68], [-10.98, 1.27, 27.7], [0.0, 2.54, 29.42], [-13.18, -0.01, 31.47], [-10.97, 1.2, 33.56], [-0.0, 2.51, 35.25], [-2.19, 3.81, 6.63], [-13.17, 5.08, 8.34], [-2.19, 6.34, 10.4], [-2.2, 3.8, 12.44], [0.0, 5.07, 14.16], [-2.2, 6.34, 17.17], [0.0, 7.61, 18.89], [0.0, 5.07, 20.93], [-2.2, 6.34, 22.97], [0.0, 7.61, 24.68], [-13.18, 5.07, 27.7], [-2.2, 6.34, 29.42], [-2.2, 3.78, 31.46], [0.0, 5.03, 33.47], [-2.18, 6.24, 35.22], [-3.35, 6.25, 56.92], [-1.7, 3.92, 57.24], [-1.7, 0.07, 56.64], [-3.35, 1.66, 56.52], [-1.7, 0.23, 54.44], [-3.35, 5.5, 54.23], [-3.35, 1.8, 54.22], [-1.7, 3.28, 53.91], [-3.35, 1.8, 51.87], [-1.7, 7.13, 51.6], [-1.7, 3.33, 51.6], [-3.35, 4.85, 51.34], [-1.7, 3.38, 49.28], [-3.35, 1.1, 49.01], [-3.35, 4.9, 49.01], [-1.7, 6.43, 48.75], [-3.35, 4.96, 46.69], [-1.7, 2.68, 46.43], [-1.7, 6.48, 46.43], [-3.35, 0.4, 46.16], [-1.7, 6.53, 44.1], [-3.35, 4.25, 43.84], [-3.35, 0.45, 43.84], [-1.7, 1.97, 43.57], [-3.35, 0.5, 41.52], [-1.69, 5.89, 41.21], [-1.7, 1.99, 41.24], [-3.34, 3.57, 40.99], [-1.71, 2.11, 38.95], [-0.05, 7.47, 38.21], [-0.05, 3.67, 38.79], [-1.7, 5.12, 38.5], [-6.65, 6.25, 56.92], [-4.99, 3.92, 57.24], [-5.0, 0.07, 56.64], [-6.65, 1.66, 56.52], [-5.0, 0.23, 54.44], [-6.64, 5.5, 54.23], [-6.64, 1.8, 54.22], [-5.0, 3.28, 53.91], [-6.64, 1.8, 51.87], [-5.0, 7.13, 51.6], [-5.0, 3.33, 51.6], [-6.64, 4.85, 51.34], [-5.0, 3.38, 49.28], [-6.64, 1.1, 49.01], [-6.64, 4.9, 49.01], [-5.0, 6.43, 48.75], [-6.64, 4.96, 46.69], [-5.0, 2.68, 46.43], [-5.0, 6.48, 46.43], [-6.64, 0.4, 46.16], [-5.0, 6.53, 44.1], [-6.64, 4.25, 43.84], [-6.64, 0.45, 43.84], [-5.0, 1.97, 43.57], [-6.64, 0.51, 41.52], [-4.99, 5.88, 41.26], [-4.99, 2.01, 41.26], [-6.64, 3.57, 41.01], [-5.0, 2.13, 38.98], [-3.38, 7.5, 38.37], [-3.35, 3.69, 38.8], [-4.99, 5.13, 38.56], [-9.94, 6.25, 56.92], [-8.28, 3.92, 57.24], [-8.29, 0.07, 56.64], [-9.94, 1.66, 56.52], [-8.29, 0.23, 54.44], [-9.94, 5.5, 54.23], [-9.94, 1.8, 54.22], [-8.29, 3.28, 53.91], [-9.94, 1.8, 51.87], [-8.29, 7.13, 51.6], [-8.29, 3.33, 51.6], [-9.94, 4.85, 51.34], [-8.29, 3.38, 49.28], [-9.94, 1.1, 49.01], [-9.94, 4.9, 49.01], [-8.29, 6.43, 48.75], [-9.94, 4.96, 46.69], [-8.29, 2.68, 46.43], [-8.29, 6.48, 46.43], [-9.94, 0.4, 46.16], [-8.29, 6.53, 44.1], [-9.94, 4.25, 43.84], [-9.94, 0.45, 43.84], [-8.29, 1.97, 43.57], [-9.93, 0.51, 41.52], [-8.3, 5.88, 41.26], [-8.29, 2.01, 41.26], [-9.95, 3.57, 41.0], [-8.28, 2.13, 38.98], [-6.64, 7.51, 38.5], [-6.64, 3.71, 38.83], [-8.3, 5.14, 38.56], [-0.06, 6.25, 56.92], [-11.58, 3.92, 57.24], [-11.59, 0.07, 56.64], [-0.06, 1.66, 56.52], [-11.59, 0.23, 54.44], [-0.05, 5.5, 54.23], [-0.05, 1.8, 54.22], [-11.59, 3.28, 53.91], [-0.05, 1.8, 51.87], [-11.59, 7.13, 51.6], [-11.59, 3.33, 51.6], [-0.05, 4.85, 51.34], [-11.59, 3.38, 49.28], [-0.05, 1.1, 49.01], [-0.05, 4.9, 49.01], [-11.59, 6.43, 48.75], [-0.05, 4.96, 46.69], [-11.59, 2.68, 46.43], [-11.59, 6.48, 46.43], [-0.05, 0.4, 46.16], [-11.59, 6.53, 44.1], [-0.05, 4.25, 43.84], [-0.05, 0.45, 43.84], [-11.59, 1.97, 43.57], [-0.05, 0.5, 41.53], [-11.59, 5.89, 41.21], [-11.59, 1.99, 41.24], [-0.05, 3.56, 40.98], [-11.58, 2.11, 38.95], [-9.91, 7.5, 38.39], [-9.94, 3.69, 38.81], [-11.59, 5.12, 38.5]], "largest_force_eV_per_A": 0.023}, "notes_on_the_results": {"warnings": ["Spin–orbit coupling may close or invert Bi₂Te₃'s gap, so its edges may be out by a few tenths of an eV.", "The comparison with measurements had no search of the whole zone, and took every spin–orbit shift from r²SCAN, so it doesn't test how the edges of Bi₂Te₃ are found here."]}, "run_times": ["structure search with the learned potential PET-MAD and D3 (218 atoms): 290 s on 16 vCPUs (AMD EPYC).", "r²SCAN+rVV10 potentials and edges of a bulk crystal in our DFT code, 2 runs (4 to 5 atoms): 6 to 7 s each on 16 vCPUs (AMD EPYC).", "HSE06 band edges of a bulk crystal in our DFT code (5 atoms): 10 s on 16 vCPUs (AMD EPYC).", "HSE06 band edges of a bulk crystal in our DFT code (4 atoms): 16 s on 16 vCPUs (AMD EPYC).", "r²SCAN+rVV10 relaxation of a slab in our DFT code, 3 runs (90 to 218 atoms): 95 to 2,833 s each on 16 vCPUs (AMD EPYC, Intel Xeon).", "r²SCAN+rVV10 single point of a slab in our DFT code (218 atoms): 663 s on 60 vCPUs (AMD EPYC).", "r²SCAN+rVV10 single point of a slab in our DFT code, 2 runs (90 to 128 atoms): 89 to 147 s each on 16 vCPUs (AMD EPYC).", "HSE06 band edges of Bi₂Te₃, at listed points and over the zone, in our DFT code (5 atoms): 14 s on 16 vCPUs (AMD EPYC).", "HSE06 band edges of Bi₂Te₃ over the zone, without and with spin–orbit coupling, each started from r²SCAN, in our DFT code (5 atoms): 174 s on 16 vCPUs (Intel Xeon).", "HSE06 band edges of RbDyO₂, at listed points and over the zone, in our DFT code (4 atoms): 9 s on 16 vCPUs (Intel Xeon)."]}